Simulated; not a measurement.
{"formula": "Ca6CrN5", "space_group": "P6_3/mcm", "property": "Bader charges", "method": {"name": "r²SCAN, with Bader's analysis of the density", "program": "our DFT code", "known_error": "In our tests on over 100 crystals, our DFT code's and VASP's mean charges of an element differed by 0.01 e in the median, and by about 0.3 e at most, in perchlorates, where our DFT code's match a calculation with all the electrons."}, "notes": ["Sites are numbered by element in the order of the structure's list, and are given only where an element's atoms differ by 0.05 e or more.", "A range is over the atoms of one site, which the magnetic order or its distortion makes unlike.", "A Bader charge is not an oxidation state: in a salt it's usually smaller, and in an alloy it also counts how the atoms share the space.", "Our own script averages the atoms' charges, and gives any maximum of the density on a bond between two like atoms of a non-metal or metalloid to those atoms.", "The remaining notes are on the crystal's structure and ground state.", "r²SCAN can choose the wrong magnetic order, or give one to a crystal that really has none."], "caution": "The crystal's structure or ground state is in some doubt; see the notes after the results.", "structure": {"cell": {"a": 6.223, "c": 12.244}, "sites": [["Ca", "12k", 0.3975, 0, 0.1186], ["Cr", "2a", 0, 0, 0.25], ["N", "4d", "1/3", "2/3", 0], ["N", "6g", 0.7142, 0, 0.25]], "relaxed_in": "r²SCAN", "starting_structure": "a guess, made by putting other elements into another crystal's structure, and relaxing or resizing it with learned potentials"}, "values": {"mean_charges_e": {"Ca": 1.42, "Cr": 0.88, "N": -1.88}, "charges_of_unlike_sites_e": {"N1": -2.05, "N2": {"from": -1.81, "to": -1.73}}, "mean_basin_volumes_Å3": {"Ca": 13.7, "Cr": 19.9, "N": 20.6}}, "ground_state": {"method": "r²SCAN", "program": "our DFT code", "energy_above_hull_meV_per_atom": 18, "magnetic_order": "antiferromagnetic"}, "notes_on_the_results": {"notes": ["The remaining notes are on the crystal's structure and ground state.", "A distortion to a lower symmetry strains the crystal by up to 0.6% and shifts atoms by up to 0.09 Å, which is averaged out in the structure that is given.", "Without a U, the gap in r²SCAN of a compound with moments on an open d shell can be several times too narrow."]}, "run_times": {"this_property": ["Our DFT code, r²SCAN single point with Bader charges (48 atoms, 54 k-points, spin-polarised): 80 s on 16 vCPUs (AMD EPYC)."]}}